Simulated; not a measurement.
{"material": "I4/mcm TiSb₂(110) on P-1 HfZrO₄(110) [baddeleyite (110)]", "family": "metals on semiconductors and insulators", "design": {"substrate": "HfZrO4", "film": "TiSb2", "fit": 1}, "method": "One abrupt interface between two stoichiometric slabs in vacuum, at 0 K, with the film strained to the substrate. Indices are on the axes of each space group's standard setting. Each crystal was relaxed beforehand in r²SCAN+rVV10 in VASP. The learned potential PET-MAD ranked its faces and endings, and with D3 chose the arrangement, and but for magnetic metals and some other magnets set the film's thinning and inner displacements and each slab's far face, which DFT holds as they are. r²SCAN+rVV10 in our DFT code (PAW, 480 eV, dipole correction) relaxed up to 6 Å on each side of the interface, and the same atoms of each slab alone, for up to three pairs of endings. The values are those of the pair with the highest work of separation less the cost of its two cuts, which is the potential's less what the bare slabs gain in DFT. Band edges are those of the unstrained bulk crystals in HSE06, plus any spin–orbit shift from r²SCAN in VASP, lined up by the atoms' potentials in each slab's middle, and followed to the interface along any field there.", "check_against_measurements": {"summary": "The barriers were compared with published measurements on 249 pairs, whatever face was measured and with a pair's two barriers related by its measured gap, and were 0.45 eV off for electrons and 0.53 for holes (root mean square), with the largest misses on wide gaps. Their differences between two substrates under one metal beat predicting none, though for electrons only narrowly without the gaps of over 5 eV, but those between two metals on one substrate didn't: they were 0.44 eV off against 0.38, though 70% of those measured at 0.2 eV or more had the right sign. The works were compared with those of 62 pairs, mostly from liquid drops on ceramics or glass and then raised by 28% (the median by which the solid metals' calculated surface energies exceed their liquids' measured surface tensions), and were 0.76 J/m² too high on average, most of all on nitrides, SiC and diamond, and their differences were worse than predicting none (1.04 against 0.54 J/m²). The dipole is unchecked. Where two metals' barriers were calculated to differ by 0.65 eV or more, the measured difference was typically a third of that, so a ranking of metals is the calculation's, and may not hold in real contacts. The 25 electron barriers that were calculated at 0.6 eV or less, with 1.5 eV or more for holes, were 0.5 eV too low on average. About a fifth of the library was added after this comparison: most of its magnets, ordered alloys and semimetals, every crystal of over 24 atoms, and those with Pr, Nd or a noble gas. Eleven electron barriers with those metals, seven of them Cr's, were then 0.77 eV off, or 0.43 without Cr on BN, which was 2.2 eV too low. Three more were stopped unfinished.", "properties": {"electron barrier": {"bar": "missed, with an error in a change of substrate of 0.63 eV, against a bar of 0.40 and 1.31 for predicting no change", "least_change_taken_as_resolved": "0.65 eV"}, "hole barrier": {"bar": "missed, with an error in a change of substrate of 0.80 eV, against a bar of 0.40 and 1.71 for predicting no change", "least_change_taken_as_resolved": "0.8 eV"}}, "failed": {"a barrier's change between two metals on one substrate": "an error of 0.44 eV, against a bar of 0.40 and 0.38 for predicting no change", "work of separation": "an error in a change of 1.04 J/m², against a bar of 0.45 and 0.54 for predicting no change"}}, "known_limit": "Against measurements of liquid metals on crystals with a gap, this method's works of separation did worse than predicting no change. They are those of ideal, clean faces, and can be many times the measured ones, above all on diamond, SiC and nitrides.", "warnings": ["HfZrO₄ is a small ordered cell, which stands for a crystal whose mixed atoms are usually disordered. Its gap and band edges may differ from a random one's by a few tenths of an eV.", "Nothing tests how far the two crystals would react in time, or whether this interface could be grown. Other faces, endings or oxygen contents can give very different values."], "caution": "Some of these results are doubtful; see the notes after them.", "substrate": {"formula": "HfZrO4", "space_group": "P-1", "lattice_lengths_A": [5.118, 5.194, 5.295], "face": "(110)", "cells_in_the_ending": 1, "outer_planes_before_relaxing": "ZrO₃, Hf at 0.5 Å, O at 0.8 Å, O at 1.5 Å", "on_the_relaxed_bare_face": "each element's outermost atom lies at a depth of 0.0 Å for O, 0.4 Å for Zr and 0.5 Å for Hf", "hse06_gap_eV": 5.37, "r2scan_rvv10_gap_without_spin_orbit_coupling_eV": 4.29, "spin_orbit_coupling_included": true, "bare_ionisation_energy_eV": 6.95, "bare_electron_affinity_eV": 1.58}, "film": {"formula": "TiSb2", "space_group": "I4/mcm", "lattice_lengths_A": [6.677, 6.677, 5.785], "face": "(110)", "cells_in_the_ending": 1, "outer_planes_before_relaxing": "Sb, Ti₂ at 0.9 Å, Sb at 1.9 Å", "on_the_relaxed_bare_face": "each element's outermost atom lies at a depth of 0.0 Å for Sb and 1.2 Å for Ti", "note": "The lattice lengths are the unstrained crystal's, and the bare levels the strained film's.", "bare_work_function_eV": 4.92}, "fit": "3 cells of TiSb₂(110) on 2 of HfZrO₄(110), with [1-1-1] along [001], in 76.6 Å² and 174 atoms; the film is strained by −1.8% and −4.7% in the plane and +1.9% along its normal", "values": {"electron_barrier_eV": 1.31, "hole_barrier_eV": 4.06, "work_of_separation_J_per_m2": 0.98, "shortest_distance_across_A": 1.86, "interface_dipole_eV": 2.03}, "standard_errors": {}, "definitions": {"electron_barrier_eV": "The substrate's conduction edge less the Fermi level.", "hole_barrier_eV": "The Fermi level less the substrate's valence edge.", "work_of_separation_J_per_m2": "The energy to part the interface into two relaxed slabs, with the film still strained.", "shortest_distance_across_A": "The shortest distance between an atom of the substrate and one of the film.", "interface_dipole_eV": "How far joining raises the film's levels against the substrate's, from where a common vacuum level puts them."}, "search": ["the learned potential PET-MAD, with D3's dispersion, relaxed 32 placings of 2 pairs of endings, and has a work of separation of 1.04 J/m² for this one", "HfZrO₄ ends, before relaxing and in one cell of its face, in ZrO₃, Hf at 0.5 Å, O at 0.8 Å, O at 1.5 Å", "TiSb₂ ends, before relaxing and in one cell of its face, in Sb, Ti₂ at 0.9 Å, Sb at 1.9 Å", "HfZrO₄'s indices are on its ordered cell's axes, and its (110) is the (110) face of its parent baddeleyite"], "other_endings": ["in the same DFT with TiSb₂ ending in Sb₂, Sb at 1.4 Å, Ti₂ at 2.4 Å, which ranks 0.55 J/m² behind: electron barrier 3.39 eV, hole barrier 1.98 eV, dipole −0.04 eV and work of separation 0.50 J/m², with a bare work function of 4.93 eV for TiSb₂ and Sb–O nearest across (its joined cell's furthest atom, of O, moved 0.31 Å)"], "bonding": "shortest distance across 1.86 Å (Ti–O, the film's atom first); contacts within 1.17 times their covalent radii and 0.7 Å of both atoms' shortest: Ti–O 3.9 per nm² at 1.86–2.05 Å, Sb–Hf 2.6 per nm² at 2.92–3.11 Å, Sb–Zr 2.6 per nm² at 3.08–3.22 Å, Ti–Zr 2.6 per nm² at 3.34–3.76 Å", "structure": {"cell_A": [[5.295, 0.0, 0.0], [1.642, 14.473, 0.0], [0.0, 0.0, 44.8]], "symbols": "O O O Zr Hf O O Hf Zr O O O O O O Zr Hf O O Hf Zr O O O O O O Zr Hf O O Hf Zr O O O O O O Zr Hf O O Hf Zr O O O O O O Zr Hf O O Hf Zr O O O O O O Zr Hf O O Hf Zr O O O O O O Zr Hf O O Hf Zr O O O O O O Zr Hf O O Hf Zr O O O O O O Zr Hf O O Hf Zr O O O O O O Zr Hf O O Hf Zr O O O Sb Sb Sb Ti Ti Sb Sb Sb Sb Ti Ti Sb Sb Sb Sb Ti Ti Sb Sb Sb Sb Ti Ti Sb Sb Sb Sb Ti Ti Sb Sb Sb Sb Ti Ti Sb Sb Sb Sb Ti Ti Sb Sb Sb Sb Ti Ti Sb Sb Sb Sb Ti Ti Sb", "substrate_atoms": 120, "positions_from_the_learned_potential_A": [[2.57, 4.17, 6.69], [5.08, 4.26, 6.74], [2.28, 7.14, 6.82], [3.9, 2.58, 7.05], [3.81, 5.89, 7.2], [4.04, 0.48, 7.02], [0.28, 2.27, 8.17], [1.25, 4.07, 8.31], [0.43, 0.23, 8.45], [2.9, 2.7, 8.71], [5.28, 5.78, 8.77], [2.65, 5.69, 8.89], [1.61, 0.66, 10.24], [4.25, 0.75, 10.31], [1.25, 3.63, 10.39], [3.89, 6.22, 10.55], [2.96, 2.38, 10.74], [3.89, 4.19, 10.99], [5.63, 5.94, 11.71], [0.4, 0.52, 12.02], [5.63, 3.95, 12.21], [2.97, 6.56, 12.33], [4.4, 2.16, 12.42], [1.75, 2.22, 12.47], [1.61, 4.41, 13.88], [4.26, 4.47, 13.93], [0.39, 0.07, 14.02], [3.03, 2.68, 14.14], [2.96, 6.11, 14.33], [3.02, 0.68, 14.64], [4.8, 2.43, 15.33], [5.68, 4.24, 15.65], [4.79, 0.43, 15.83], [2.14, 3.04, 15.95], [4.38, 5.88, 16.05], [1.74, 5.94, 16.1], [0.78, 0.89, 17.5], [3.43, 0.95, 17.55], [5.67, 3.79, 17.65], [3.02, 6.4, 17.77], [2.13, 2.59, 17.95], [3.01, 4.4, 18.26], [4.8, 6.15, 18.96], [4.84, 0.73, 19.25], [4.77, 4.15, 19.42], [2.16, 6.81, 19.63], [3.53, 2.35, 19.69], [0.9, 2.44, 19.74], [0.77, 4.63, 21.12], [3.38, 4.66, 21.1], [4.78, 0.23, 21.26], [2.19, 2.91, 21.36], [2.06, 6.35, 21.64], [2.08, 0.96, 22.04], [4.05, 2.61, 22.47], [4.78, 4.54, 22.76], [3.87, 0.66, 23.05], [1.42, 3.44, 23.29], [3.5, 6.11, 23.1], [0.72, 6.12, 23.48], [3.39, 11.41, 6.69], [5.9, 11.5, 6.74], [3.1, 14.37, 6.82], [4.72, 9.81, 7.05], [4.63, 13.12, 7.2], [4.86, 7.72, 7.02], [1.1, 9.51, 8.17], [2.07, 11.31, 8.31], [1.25, 7.47, 8.45], [3.73, 9.94, 8.71], [6.1, 13.01, 8.77], [3.47, 12.92, 8.89], [2.43, 7.9, 10.24], [5.07, 7.99, 10.31], [2.07, 10.87, 10.39], [4.71, 13.46, 10.55], [3.78, 9.62, 10.74], [4.71, 11.42, 10.99], [6.45, 13.18, 11.71], [1.22, 7.76, 12.02], [6.45, 11.18, 12.21], [3.79, 13.79, 12.33], [5.22, 9.4, 12.42], [2.57, 9.46, 12.47], [2.43, 11.64, 13.88], [5.08, 11.7, 13.93], [1.21, 7.31, 14.02], [3.85, 9.92, 14.14], [3.78, 13.34, 14.33], [3.84, 7.92, 14.64], [5.62, 9.66, 15.33], [6.5, 11.48, 15.65], [5.61, 7.67, 15.83], [2.96, 10.28, 15.95], [5.2, 13.12, 16.05], [2.56, 13.18, 16.1], [1.6, 8.13, 17.5], [4.25, 8.19, 17.55], [6.49, 11.03, 17.65], [3.84, 13.64, 17.77], [2.95, 9.83, 17.95], [3.83, 11.64, 18.26], [5.63, 13.38, 18.94], [5.68, 7.96, 19.26], [5.61, 11.39, 19.42], [2.98, 14.04, 19.63], [4.37, 9.6, 19.7], [1.74, 9.69, 19.74], [1.59, 11.87, 21.13], [4.25, 11.92, 21.12], [5.63, 7.49, 21.3], [3.07, 10.16, 21.35], [2.87, 13.57, 21.61], [2.93, 8.24, 21.98], [4.89, 9.89, 22.58], [5.68, 11.73, 22.83], [4.69, 7.82, 23.08], [2.39, 10.92, 23.26], [4.32, 13.28, 23.13], [1.54, 13.51, 23.47], [5.74, 7.64, 38.11], [2.96, 9.23, 38.1], [3.21, 6.01, 36.77], [5.86, 6.03, 35.64], [4.35, 8.43, 35.63], [1.71, 8.45, 34.76], [2.02, 5.27, 33.27], [4.38, 6.79, 33.27], [1.71, 8.44, 31.83], [4.36, 8.44, 30.87], [5.85, 6.03, 30.87], [3.21, 6.05, 29.89], [5.8, 7.73, 28.46], [2.94, 9.21, 28.47], [3.04, 6.07, 26.46], [5.72, 6.07, 25.72], [4.35, 8.48, 26.19], [1.7, 8.49, 25.15], [3.43, 2.82, 38.11], [0.65, 4.41, 38.1], [0.9, 1.19, 36.77], [3.55, 1.2, 35.64], [2.04, 3.61, 35.63], [4.69, 3.62, 34.76], [5.0, 0.45, 33.27], [2.07, 1.96, 33.27], [4.7, 3.61, 31.83], [2.05, 3.62, 30.87], [3.54, 1.2, 30.87], [0.89, 1.19, 29.91], [3.53, 2.88, 28.59], [0.59, 4.48, 28.43], [0.92, 1.35, 26.89], [3.57, 1.26, 26.31], [1.67, 3.56, 25.11], [4.3, 3.67, 25.45], [2.75, 12.47, 38.11], [5.28, 14.06, 38.1], [5.52, 10.84, 36.77], [2.88, 10.85, 35.64], [6.66, 13.26, 35.63], [4.02, 13.27, 34.76], [4.33, 10.1, 33.27], [1.4, 11.61, 33.27], [4.03, 13.26, 31.83], [6.67, 13.27, 30.87], [2.87, 10.85, 30.87], [5.51, 10.84, 29.96], [2.76, 12.42, 28.32], [5.24, 13.87, 28.44], [5.47, 10.97, 25.98], [2.81, 10.94, 25.05], [6.68, 13.4, 25.77], [3.98, 13.61, 25.33]], "relaxed_positions_A": [[2.57, 4.17, 6.69], [5.08, 4.26, 6.74], [2.28, 7.14, 6.82], [3.9, 2.58, 7.05], [3.81, 5.89, 7.2], [4.04, 0.48, 7.02], [0.28, 2.27, 8.17], [1.25, 4.07, 8.31], [0.43, 0.23, 8.45], [2.9, 2.7, 8.71], [5.28, 5.78, 8.77], [2.65, 5.69, 8.89], [1.61, 0.66, 10.24], [4.25, 0.75, 10.31], [1.25, 3.63, 10.39], [3.89, 6.22, 10.55], [2.96, 2.38, 10.74], [3.89, 4.19, 10.99], [5.63, 5.94, 11.71], [0.4, 0.52, 12.02], [5.63, 3.95, 12.21], [2.97, 6.56, 12.33], [4.4, 2.16, 12.42], [1.75, 2.22, 12.47], [1.61, 4.41, 13.88], [4.26, 4.47, 13.93], [0.39, 0.07, 14.02], [3.03, 2.68, 14.14], [2.96, 6.11, 14.33], [3.02, 0.68, 14.64], [4.8, 2.43, 15.33], [5.68, 4.24, 15.65], [4.79, 0.43, 15.83], [2.14, 3.04, 15.95], [4.38, 5.88, 16.05], [1.74, 5.94, 16.1], [0.78, 0.89, 17.5], [3.43, 0.95, 17.55], [5.67, 3.79, 17.65], [3.02, 6.4, 17.77], [2.13, 2.59, 17.95], [3.01, 4.4, 18.26], [4.81, 6.14, 18.95], [4.85, 0.72, 19.24], [4.77, 4.14, 19.43], [2.16, 6.79, 19.62], [3.54, 2.36, 19.66], [0.89, 2.44, 19.71], [0.77, 4.62, 21.12], [3.37, 4.64, 21.09], [4.88, 0.36, 21.23], [2.17, 2.87, 21.37], [2.08, 6.34, 21.64], [2.19, 0.89, 21.85], [3.9, 2.64, 22.55], [4.76, 4.48, 22.75], [3.94, 0.6, 23.0], [1.16, 3.15, 23.21], [3.55, 6.09, 23.09], [0.79, 6.05, 23.5], [3.39, 11.41, 6.69], [5.9, 11.5, 6.74], [3.1, 14.37, 6.82], [4.72, 9.81, 7.05], [4.63, 13.12, 7.2], [4.86, 7.72, 7.02], [1.1, 9.51, 8.17], [2.07, 11.31, 8.31], [1.25, 7.47, 8.45], [3.73, 9.94, 8.71], [6.1, 13.01, 8.77], [3.47, 12.92, 8.89], [2.43, 7.9, 10.24], [5.07, 7.99, 10.31], [2.07, 10.87, 10.39], [4.71, 13.46, 10.55], [3.78, 9.62, 10.74], [4.71, 11.42, 10.99], [6.45, 13.18, 11.71], [1.22, 7.76, 12.02], [6.45, 11.18, 12.21], [3.79, 13.79, 12.33], [5.22, 9.4, 12.42], [2.57, 9.46, 12.47], [2.43, 11.64, 13.88], [5.08, 11.7, 13.93], [1.21, 7.31, 14.02], [3.85, 9.92, 14.14], [3.78, 13.34, 14.33], [3.84, 7.92, 14.64], [5.62, 9.66, 15.33], [6.5, 11.48, 15.65], [5.61, 7.67, 15.83], [2.96, 10.28, 15.95], [5.2, 13.12, 16.05], [2.56, 13.18, 16.1], [1.6, 8.13, 17.5], [4.25, 8.19, 17.55], [6.49, 11.03, 17.65], [3.84, 13.64, 17.77], [2.95, 9.83, 17.95], [3.83, 11.64, 18.26], [5.61, 13.38, 18.96], [5.68, 7.95, 19.31], [5.6, 11.38, 19.45], [2.94, 13.98, 19.57], [4.37, 9.59, 19.71], [1.73, 9.67, 19.74], [1.59, 11.82, 21.13], [4.25, 11.88, 21.14], [5.63, 7.48, 21.33], [3.04, 10.14, 21.42], [2.91, 13.55, 21.62], [2.92, 8.21, 21.98], [4.85, 9.85, 22.65], [5.66, 11.74, 22.85], [4.68, 7.8, 23.15], [2.29, 10.84, 23.35], [4.38, 13.32, 23.14], [1.6, 13.47, 23.28], [6.05, 7.8, 38.47], [3.28, 9.39, 38.47], [3.52, 6.17, 37.13], [6.17, 6.18, 36.0], [4.66, 8.59, 36.0], [2.02, 8.6, 35.12], [2.33, 5.43, 33.63], [4.69, 6.94, 33.64], [2.02, 8.59, 32.19], [4.67, 8.6, 31.23], [6.16, 6.18, 31.23], [3.54, 6.2, 30.24], [6.19, 7.98, 28.86], [3.39, 9.42, 28.74], [3.63, 6.31, 27.08], [6.18, 5.97, 25.55], [5.07, 8.6, 26.38], [2.35, 8.29, 25.31], [3.74, 2.97, 38.47], [0.96, 4.56, 38.47], [1.21, 1.34, 37.13], [3.86, 1.36, 36.0], [2.35, 3.76, 36.0], [5.0, 3.78, 35.12], [5.32, 0.6, 33.63], [2.38, 2.12, 33.64], [5.01, 3.77, 32.19], [2.36, 3.77, 31.23], [3.85, 1.36, 31.23], [1.17, 1.35, 30.35], [3.82, 3.06, 28.94], [0.89, 4.69, 28.74], [1.12, 1.47, 27.49], [3.82, 1.53, 26.64], [1.17, 2.77, 25.03], [3.87, 3.9, 25.47], [3.07, 12.62, 38.47], [5.59, 14.21, 38.47], [5.84, 10.99, 37.13], [3.19, 11.0, 36.0], [6.98, 13.41, 36.0], [4.33, 13.42, 35.12], [4.64, 10.25, 33.63], [1.71, 11.76, 33.64], [4.34, 13.42, 32.19], [6.98, 13.42, 31.23], [3.18, 11.01, 31.23], [5.82, 10.98, 30.32], [2.93, 12.58, 28.68], [5.44, 14.03, 28.81], [5.21, 11.32, 25.89], [2.51, 10.94, 25.19], [6.67, 13.63, 26.25], [3.81, 14.28, 25.39]], "largest_force_eV_per_A": 0.079}, "notes_on_the_results": {"warnings": ["The joined cell has rearranged, moving an atom of Ti in TiSb₂ by 2.1 Å, and another search could end elsewhere."]}, "run_times": ["structure search with the learned potential PET-MAD and D3 (174 atoms): 302 s on 16 vCPUs (Intel Xeon).", "r²SCAN+rVV10 potentials and edges of a bulk crystal in our DFT code (12 atoms): 6 s on 16 vCPUs (AMD EPYC).", "HSE06 band edges of a bulk crystal in our DFT code (12 atoms): 9 s on 16 vCPUs (AMD EPYC).", "r²SCAN+rVV10 relaxation of a slab in our DFT code, 5 runs (54 to 174 atoms): 111 to 2,097 s each on 16 vCPUs (Intel Xeon).", "r²SCAN+rVV10 single point of a slab in our DFT code, 5 runs (54 to 174 atoms): 38 to 348 s each on 16 vCPUs (Intel Xeon)."]}